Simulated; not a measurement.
{"material": "R-3m Bi₂GeTe₄(0001) on P2₁/m PbTi₃O₇(001)", "family": "junctions of semiconductors and insulators", "design": {"substrate": "PbTi3O7", "film": "Bi2GeTe4", "fit": 1}, "method": "One abrupt interface between two stoichiometric slabs in vacuum, at 0 K, with the film strained to the substrate. Indices are on the axes of each space group's standard setting. Each crystal was relaxed beforehand in r²SCAN+rVV10 in VASP. The learned potential PET-MAD ranked its faces and endings, and with D3 chose the arrangement, and but for magnetic metals and some other magnets set the film's thinning and inner displacements and each slab's far face, which DFT holds as they are. r²SCAN+rVV10 in our DFT code (PAW, 480 eV, dipole correction) relaxed up to 6 Å on each side of the interface, and the same atoms of each slab alone, for up to three pairs of endings. The values are those of the pair with the highest work of separation less the cost of its two cuts, which is the potential's less what the bare slabs gain in DFT. Band edges are those of the unstrained bulk crystals in HSE06, plus any spin–orbit shift, lined up by the atoms' potentials in each slab's middle, and followed to the interface along any field there. The spin–orbit shifts of PbTi₃O₇ and Bi₂GeTe₄ are HSE06's own, on that build. They're how far the whole zone's edges move, against the mean potential, when the coupling is turned on.", "check_against_measurements": {"summary": "The valence offsets were compared with published measurements on 103 pairs, whatever face was measured, and the conduction offsets on 40, many of them derived from measured gaps. They were 0.91 and 0.93 eV off (root mean square). Half of the valence offsets were within 0.38 eV, but 19 missed by over 1 eV, and the worst by 3.9 eV. Sorted afterwards, those with a face that is said to be made neutral by a partly filled plane, or with a warning of a field, did no better than predicting no change, and those with a gap of over 6 eV were about 1.2 eV off. The work and the dipole are unchecked. About a fifth of the library was added after this comparison: most of its magnets, ordered alloys and semimetals, every crystal of over 24 atoms, and those with Pr, Nd or a noble gas.", "properties": {"valence offset": {"bar": "missed, with a mean error in a change of 0.92 eV, against a bar of 0.35 and 1.76 for predicting no change", "least_change_taken_as_resolved": "0.95 eV"}, "conduction offset": {"bar": "missed, with a mean error in a change of 0.70 eV, against a bar of 0.35 and 1.42 for predicting no change", "least_change_taken_as_resolved": "0.95 eV"}}}, "known_limit": "Our DFT code often warns that a k-mesh, which is shifted off Γ, lacks the crystal's symmetry. For 107 bulk crystals with that warning, the HSE06 gaps were within 0.1 eV of VASP's. Its effect on the slabs is untested.", "warnings": ["Nothing tests how far the two crystals would react in time, or whether this interface could be grown. Other faces, endings or oxygen contents can give very different values."], "caution": "Some of these results are doubtful; see the notes after them.", "substrate": {"formula": "PbTi3O7", "space_group": "P2_1/m", "lattice_lengths_A": [6.585, 3.808, 10.722], "face": "(001)", "cells_in_the_ending": 1, "outer_planes_before_relaxing": "O, TiO at 0.8 Å, O at 1.0 Å, Ti at 1.6 Å", "on_the_relaxed_bare_face": "each element's outermost atom lies at a depth of 0.0 Å for O, 0.7 Å for Ti and 5.8 Å for Pb", "hse06_gap_eV": 3.26, "r2scan_rvv10_gap_without_spin_orbit_coupling_eV": 2.32, "spin_orbit_coupling_included": true, "bare_ionisation_energy_eV": 7.16, "bare_electron_affinity_eV": 3.9}, "film": {"formula": "Bi2GeTe4", "space_group": "R-3m", "lattice_lengths_A": [4.333, 4.333, 42.277], "face": "(0001)", "cells_in_the_ending": 1, "outer_planes_before_relaxing": "Te, Bi at 1.7 Å", "on_the_relaxed_bare_face": "each element's outermost atom lies at a depth of 0.0 Å for Te, 1.7 Å for Bi and 5.4 Å for Ge", "note": "The lattice lengths are the unstrained crystal's, and the bare levels the strained film's.", "hse06_gap_eV": 0.11, "r2scan_rvv10_gap_without_spin_orbit_coupling_eV": 0.88, "spin_orbit_coupling_included": true, "bare_ionisation_energy_eV": 5.16, "bare_electron_affinity_eV": 5.05}, "fit": "3 cells of Bi₂GeTe₄(0001) on 2 of PbTi₃O₇(001), with [1-100] along [1-10], in 50.1 Å² and 130 atoms; the film is strained by +1.5% and +1.3% in the plane and −0.9% along its normal", "values": {"valence_offset_eV": 1.8, "conduction_offset_eV": -1.35, "work_of_separation_J_per_m2": 0.31, "shortest_distance_across_A": 3.19, "interface_dipole_eV": -0.2, "alignment": "straddling (type I), with the lower conduction edge in Bi₂GeTe₄ and the higher valence edge in Bi₂GeTe₄"}, "standard_errors": {}, "definitions": {"valence_offset_eV": "The film's valence edge less the substrate's.", "conduction_offset_eV": "The film's conduction edge less the substrate's.", "work_of_separation_J_per_m2": "The energy to part the interface into two relaxed slabs, with the film still strained.", "shortest_distance_across_A": "The shortest distance between an atom of the substrate and one of the film.", "interface_dipole_eV": "How far joining raises the film's levels against the substrate's, from where a common vacuum level puts them."}, "search": ["the learned potential PET-MAD, with D3's dispersion, relaxed 32 placings of 2 pairs of endings, and has a work of separation of 0.32 J/m² for this one", "PbTi₃O₇ ends, before relaxing and in one cell of its face, in O, TiO at 0.8 Å, O at 1.0 Å, Ti at 1.6 Å", "Bi₂GeTe₄ ends, before relaxing and in one cell of its face, in Te, Bi at 1.7 Å"], "other_endings": ["in the same DFT with PbTi₃O₇ ending in PbO, TiO at 0.9 Å, O at 1.3 Å, O₂ at 2.5 Å, which ranks 0.04 J/m² behind: valence offset +1.14 eV, conduction offset −2.02 eV, dipole +0.23 eV and work of separation 0.26 J/m², with a bare ionisation energy of 6.06 eV for PbTi₃O₇ and Te–O nearest across (its joined cell's furthest atom, of O, moved 0.83 Å)"], "bonding": "shortest distance across 3.19 Å (Te–O, the film's atom first); contacts within 1.17 times their covalent radii and 0.7 Å of both atoms' shortest: none", "structure": {"cell_A": [[3.808, 6.585, 0.0], [-3.808, 6.585, 0.0], [0.0, 0.0, 60.48]], "symbols": "O Pb Ti O O O O Ti Pb O O Ti O O Ti O O Ti O O Ti O O Pb Ti O O O O Ti Pb O O Ti O O Ti O O Ti O O Ti O O Pb Ti O O O O Ti Pb O O Ti O O Ti O O Ti O O Ti O O Pb Ti O O O O Ti Pb O O Ti O O Ti O O Ti O O Ti O Te Bi Te Ge Te Bi Te Te Bi Te Ge Te Bi Te Te Bi Te Ge Te Bi Te Te Bi Te Ge Te Bi Te Te Bi Te Ge Te Bi Te Te Bi Te Ge Te Bi Te", "substrate_atoms": 88, "positions_from_the_learned_potential_A": [[-0.95, 7.76, 6.51], [0.95, 2.67, 6.76], [2.85, 6.39, 7.72], [0.95, 6.57, 8.01], [-0.95, 11.15, 7.67], [0.95, 2.52, 9.07], [-0.96, 7.14, 9.53], [-2.86, 7.36, 9.8], [-0.95, 10.41, 9.92], [0.95, 5.47, 10.52], [-2.86, 7.72, 11.69], [0.95, 5.73, 12.32], [0.95, 3.81, 12.6], [2.86, 5.81, 12.72], [0.95, 2.18, 13.28], [-0.95, 8.5, 13.74], [-2.86, 6.68, 14.19], [2.86, 6.42, 14.65], [0.95, 2.79, 15.22], [-0.95, 11.37, 15.33], [-0.95, 9.45, 15.62], [-0.95, 7.48, 16.25], [-0.95, 9.74, 17.42], [0.95, 4.88, 17.67], [-0.95, 7.86, 18.2], [-2.86, 8.07, 18.49], [2.86, 6.07, 18.69], [0.95, 4.05, 19.86], [-0.95, 8.64, 20.06], [0.95, 2.26, 20.35], [2.86, 5.24, 20.88], [-2.86, 6.97, 21.13], [0.95, 2.6, 22.3], [-2.85, 7.22, 22.95], [0.95, 5.31, 23.1], [-0.95, 7.26, 23.41], [0.95, 3.7, 23.8], [-0.95, 10.13, 24.24], [-2.85, 8.13, 24.83], [-0.95, 7.81, 25.39], [0.95, 4.35, 25.68], [2.86, 6.24, 26.2], [-0.96, 10.86, 26.0], [-0.99, 9.19, 26.71], [2.85, 7.76, 6.51], [0.95, 9.25, 6.76], [-0.96, 6.39, 7.72], [-2.86, 6.57, 8.01], [-0.95, 4.56, 7.67], [0.95, 9.1, 9.07], [2.85, 7.14, 9.53], [0.95, 7.36, 9.8], [-0.95, 3.82, 9.92], [-2.86, 5.47, 10.52], [0.95, 7.72, 11.69], [-2.86, 5.73, 12.32], [0.95, 10.39, 12.6], [-0.95, 5.81, 12.72], [0.95, 8.76, 13.28], [-0.95, 1.92, 13.74], [0.95, 6.68, 14.19], [-0.95, 6.42, 14.65], [0.95, 9.37, 15.22], [-0.95, 4.78, 15.33], [-0.95, 2.87, 15.62], [2.86, 7.48, 16.25], [-0.95, 3.15, 17.42], [0.95, 11.46, 17.67], [2.86, 7.86, 18.2], [0.95, 8.07, 18.49], [-0.95, 6.07, 18.69], [0.95, 10.63, 19.86], [-0.95, 2.05, 20.06], [0.95, 8.84, 20.35], [-0.95, 5.24, 20.88], [0.95, 6.97, 21.13], [0.95, 9.19, 22.31], [0.96, 7.23, 22.94], [-2.86, 5.31, 23.13], [2.85, 7.26, 23.41], [0.95, 10.28, 23.82], [-0.95, 3.55, 24.24], [0.95, 8.13, 24.85], [2.86, 7.81, 25.39], [0.95, 10.9, 25.73], [-0.96, 6.24, 26.2], [-0.94, 4.27, 26.0], [-0.91, 2.6, 26.71], [-0.34, 11.5, 53.97], [0.93, 4.91, 52.26], [-1.61, 4.91, 50.18], [-0.34, 11.49, 48.55], [0.93, 4.91, 46.91], [-1.61, 4.91, 44.84], [-0.34, 11.49, 43.12], [0.93, 9.3, 40.0], [-1.61, 4.91, 38.29], [-0.34, 11.49, 36.22], [-2.88, 7.1, 34.58], [-1.62, 4.91, 32.96], [-0.31, 11.51, 30.9], [-2.87, 7.1, 29.16], [-0.34, 7.11, 53.97], [-2.88, 7.1, 52.26], [2.2, 7.11, 50.18], [-0.34, 7.1, 48.55], [-2.88, 7.1, 46.91], [2.2, 7.1, 44.84], [-0.34, 7.1, 43.12], [0.93, 4.91, 40.0], [2.19, 7.1, 38.29], [-0.34, 7.1, 36.22], [0.93, 9.3, 34.58], [2.2, 7.12, 32.98], [-0.36, 7.12, 30.88], [0.95, 9.32, 29.23], [-0.34, 2.72, 53.97], [0.93, 9.3, 52.26], [-1.61, 9.3, 50.18], [-0.34, 2.71, 48.55], [0.93, 9.3, 46.91], [-1.61, 9.3, 44.84], [-0.34, 2.71, 43.12], [-2.88, 7.1, 40.0], [-1.61, 9.3, 38.29], [-0.34, 2.71, 36.22], [0.93, 4.91, 34.58], [-1.58, 9.29, 32.98], [-0.32, 2.7, 30.86], [0.93, 4.91, 29.18]], "relaxed_positions_A": [[-0.95, 7.76, 6.51], [0.95, 2.67, 6.76], [2.85, 6.39, 7.72], [0.95, 6.57, 8.01], [-0.95, 11.15, 7.67], [0.95, 2.52, 9.07], [-0.96, 7.14, 9.53], [-2.86, 7.36, 9.8], [-0.95, 10.41, 9.92], [0.95, 5.47, 10.52], [-2.86, 7.72, 11.69], [0.95, 5.73, 12.32], [0.95, 3.81, 12.6], [2.86, 5.81, 12.72], [0.95, 2.18, 13.28], [-0.95, 8.5, 13.74], [-2.86, 6.68, 14.19], [2.86, 6.42, 14.65], [0.95, 2.79, 15.22], [-0.95, 11.37, 15.33], [-0.95, 9.45, 15.62], [-0.95, 7.48, 16.25], [-0.95, 9.74, 17.42], [0.95, 4.88, 17.67], [-0.95, 7.86, 18.2], [-2.86, 8.07, 18.49], [2.86, 6.07, 18.69], [0.95, 4.05, 19.86], [-0.95, 8.64, 20.06], [0.95, 2.26, 20.35], [2.86, 5.24, 20.88], [-2.86, 6.97, 21.13], [0.95, 2.6, 22.3], [-2.86, 7.24, 22.95], [0.95, 5.31, 23.1], [-0.95, 7.27, 23.41], [0.95, 3.72, 23.81], [-0.95, 10.15, 24.25], [-2.86, 8.14, 24.82], [-0.96, 7.81, 25.4], [0.95, 4.34, 25.68], [2.86, 6.24, 26.19], [-0.96, 10.85, 26.03], [-0.99, 9.17, 26.71], [2.85, 7.76, 6.51], [0.95, 9.25, 6.76], [-0.96, 6.39, 7.72], [-2.86, 6.57, 8.01], [-0.95, 4.56, 7.67], [0.95, 9.1, 9.07], [2.85, 7.14, 9.53], [0.95, 7.36, 9.8], [-0.95, 3.82, 9.92], [-2.86, 5.47, 10.52], [0.95, 7.72, 11.69], [-2.86, 5.73, 12.32], [0.95, 10.39, 12.6], [-0.95, 5.81, 12.72], [0.95, 8.76, 13.28], [-0.95, 1.92, 13.74], [0.95, 6.68, 14.19], [-0.95, 6.42, 14.65], [0.95, 9.37, 15.22], [-0.95, 4.78, 15.33], [-0.95, 2.87, 15.62], [2.86, 7.48, 16.25], [-0.95, 3.15, 17.42], [0.95, 11.46, 17.67], [2.86, 7.86, 18.2], [0.95, 8.07, 18.49], [-0.95, 6.07, 18.69], [0.95, 10.63, 19.86], [-0.95, 2.05, 20.06], [0.95, 8.84, 20.35], [-0.95, 5.24, 20.88], [0.95, 6.97, 21.13], [0.95, 9.19, 22.3], [0.95, 7.25, 22.95], [-2.86, 5.31, 23.13], [2.85, 7.27, 23.41], [0.95, 10.3, 23.83], [-0.95, 3.57, 24.25], [0.95, 8.15, 24.84], [2.86, 7.81, 25.4], [0.95, 10.9, 25.74], [-0.96, 6.24, 26.19], [-0.94, 4.27, 26.03], [-0.91, 2.58, 26.7], [-0.34, 11.5, 53.99], [0.93, 4.91, 52.28], [-1.61, 4.91, 50.2], [-0.34, 11.49, 48.57], [0.93, 4.91, 46.93], [-1.61, 4.91, 44.86], [-0.33, 11.49, 43.14], [0.93, 9.3, 40.02], [-1.61, 4.91, 38.31], [-0.34, 11.49, 36.24], [-2.88, 7.1, 34.6], [-1.62, 4.91, 32.96], [-0.31, 11.5, 30.92], [-2.87, 7.1, 29.17], [-0.34, 7.11, 53.99], [-2.88, 7.1, 52.28], [2.2, 7.11, 50.2], [-0.34, 7.1, 48.57], [-2.87, 7.1, 46.93], [2.2, 7.1, 44.86], [-0.33, 7.1, 43.14], [0.93, 4.91, 40.02], [2.2, 7.1, 38.31], [-0.34, 7.1, 36.24], [0.93, 9.3, 34.6], [2.2, 7.11, 32.98], [-0.37, 7.12, 30.89], [0.95, 9.31, 29.24], [-0.34, 2.72, 53.99], [0.93, 9.3, 52.28], [-1.61, 9.3, 50.2], [-0.34, 2.71, 48.57], [0.93, 9.3, 46.93], [-1.61, 9.3, 44.86], [-0.33, 2.71, 43.14], [-2.88, 7.1, 40.02], [-1.61, 9.3, 38.31], [-0.34, 2.71, 36.24], [0.93, 4.91, 34.6], [-1.59, 9.29, 32.97], [-0.33, 2.69, 30.88], [0.92, 4.9, 29.17]], "largest_force_eV_per_A": 0.036}, "notes_on_the_results": {"warnings": ["Spin–orbit coupling may close or invert Bi₂GeTe₄'s gap, so its edges may be out by a few tenths of an eV.", "The comparison with measurements had no search of the whole zone, and took every spin–orbit shift from r²SCAN, so it doesn't test how the edges of PbTi₃O₇ and Bi₂GeTe₄ are found here."]}, "run_times": ["structure search with the learned potential PET-MAD and D3 (130 atoms): 381 s on 16 vCPUs (AMD EPYC).", "r²SCAN+rVV10 potentials and edges of a bulk crystal in our DFT code, 2 runs (7 to 22 atoms): 7 to 18 s each on 16 vCPUs (AMD EPYC).", "HSE06 band edges of a bulk crystal in our DFT code (22 atoms): 10 s on 60 vCPUs (AMD EPYC).", "HSE06 band edges of a bulk crystal in our DFT code (7 atoms): 14 s on 16 vCPUs (AMD EPYC).", "r²SCAN+rVV10 relaxation of a slab in our DFT code, 5 runs (42 to 130 atoms): 61 to 1,343 s each on 16 vCPUs (AMD EPYC, Intel Xeon).", "r²SCAN+rVV10 single point of a slab in our DFT code, 5 runs (42 to 130 atoms): 63 to 621 s each on 16 vCPUs (AMD EPYC, Intel Xeon).", "HSE06 band edges of PbTi₃O₇, at listed points and over the zone, in our DFT code (22 atoms): 24 s on 16 vCPUs (AMD EPYC).", "HSE06 band edges of PbTi₃O₇ over the zone, without and with spin–orbit coupling, each started from r²SCAN, in our DFT code (22 atoms): 172 s on 16 vCPUs (Intel Xeon).", "HSE06 band edges of Bi₂GeTe₄, at listed points and over the zone, in our DFT code (7 atoms): 21 s on 16 vCPUs (Intel Xeon).", "HSE06 band edges of Bi₂GeTe₄ over the zone, without and with spin–orbit coupling, each started from r²SCAN, in our DFT code (7 atoms): 93 s on 16 vCPUs (Intel Xeon)."]}